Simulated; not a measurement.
{"material": "amorphous Si₆₅Sc₂₅Ta₁₀ oxide", "family": "silicate, aluminate and oxynitride glasses", "design": {"Al": 0, "Mg": 0, "Sr": 0, "La": 0, "Y": 0, "Sc": 25, "Ta": 10, "Ti": 0, "nitrogen": 0}, "nominal_atomic_percent": {"Si": 22.22, "Sc": 8.55, "Ta": 3.42, "O": 65.81}, "method": "One small cell of this glass, which a learned potential quenched from the melt. r²SCAN in the DFT code relaxed the atoms without spin, in a cell whose volume the potential had set, and HSE06 was run on the result. A gap lies between a cell's highest filled and lowest empty levels at Γ, so tail and defect states count. The formation energy is from the elements' crystals and O₂ and N₂ molecules, with no correction. The quench is many orders of magnitude faster than any real melt's, and the glass has no hydrogen or pores, so a deposited film may be denser or lighter. This composition may crystallise or unmix when it is really melted.", "check_against_measurements": "None of these values has been checked against measurements.", "atoms_in_the_cell": {"O": 54, "Sc": 7, "Si": 18, "Ta": 3}, "shows_crystalline_order": false, "formation_energy_ev_per_atom": -3.07, "r2scan_gap_ev": 3.808, "hse06_gap_ev": 5.019, "relaxation": {"converged": true, "steps": 17, "energy_change_ev": -0.204, "largest_force_left_ev_per_angstrom": 0.048}, "structure_from_the_learned_potential": {"cubic_cell_side_angstrom": 10.581, "positions_angstrom": {"O": [[7.822, 1.825, 4.378], [4.605, 3.291, 1.257], [10.043, 2.551, 1.529], [9.092, 5.846, 8.47], [3.512, 3.971, 7.255], [1.054, 0.357, 4.031], [1.041, 7.174, 1.765], [5.145, 9.587, 0.566], [2.669, 4.447, 3.082], [10.04, 8.444, 7.643], [0.767, 5.253, 8.253], [1.773, 5.109, 5.546], [3.523, 7.091, 1.471], [7.101, 8.18, 7.239], [2.53, 9.301, 2.625], [9.173, 6.928, 2.546], [5.505, 7.757, 5.291], [8.18, 3.778, 7.952], [3.345, 10.099, 5.037], [5.524, 5.577, 1.494], [3.1, 1.391, 3.021], [6.064, 7.345, 9.462], [1.865, 7.347, 8.763], [2.488, 7.007, 3.913], [5.987, 0.623, 2.677], [6.935, 10.048, 5.41], [9.464, 0.157, 9.394], [6.059, 5.617, 6.888], [10.493, 8.505, 4.21], [3.451, 5.275, 9.699], [8.104, 7.695, 4.86], [3.702, 6.765, 6.955], [10.201, 3.405, 9.475], [4.365, 5.443, 4.813], [1.646, 10.221, 7.482], [9.91, 7.569, 10.517], [5.878, 2.806, 7.469], [9.527, 0.002, 5.533], [8.06, 1.281, 7.014], [7.629, 0.216, 0.87], [6.929, 3.255, 2.128], [10.067, 5.168, 0.836], [9.289, 0.004, 2.921], [4.693, 2.68, 5.061], [0.294, 3.453, 4.117], [6.709, 8.552, 2.18], [7.36, 1.78, 9.439], [6.633, 4.336, 10.132], [9.995, 5.913, 4.85], [3.791, 1.391, 7.161], [10.229, 3.886, 6.612], [7.016, 9.824, 9.128], [1.617, 3.643, 0.83], [4.732, 9.251, 7.9]], "Sc": [[8.294, 1.675, 2.413], [10.21, 10.401, 7.621], [1.413, 2.727, 2.721], [3.403, 4.933, 1.12], [5.076, 2.301, 3.13], [5.472, 7.565, 0.94], [6.991, 5.536, 8.607]], "Si": [[2.407, 7.696, 2.445], [6.925, 8.432, 5.638], [7.99, 0.709, 5.478], [9.801, 4.318, 8.141], [7.944, 0.32, 9.847], [10.229, 10.105, 4.084], [7.334, 2.411, 7.971], [6.295, 10.02, 1.617], [6.066, 4.103, 1.031], [2.83, 5.472, 4.334], [9.443, 7.241, 4.122], [4.484, 2.802, 6.64], [6.156, 8.651, 8.49], [0.222, 4.557, 5.264], [4.977, 6.374, 5.994], [0.011, 3.66, 0.455], [10.161, 6.707, 1.308], [2.604, 10.554, 3.646]], "Ta": [[2.725, 5.552, 8.066], [3.383, 10.208, 6.931], [0.007, 7.15, 8.787]]}}, "structure_relaxed_by_dft": {"cubic_cell_side_angstrom": 10.581, "positions_angstrom": {"O": [[7.748, 1.739, 4.293], [4.649, 3.286, 1.364], [10.074, 2.756, 1.489], [9.029, 5.797, 8.444], [3.39, 3.997, 7.254], [1.183, 0.005, 4.489], [0.983, 7.543, 1.721], [5.268, 9.583, 0.388], [2.615, 4.521, 3.029], [10.092, 8.393, 7.62], [0.716, 5.277, 8.187], [1.667, 5.096, 5.468], [3.506, 7.102, 1.483], [7.134, 8.147, 7.167], [2.708, 9.363, 2.708], [9.159, 6.837, 2.476], [5.36, 7.784, 5.332], [8.156, 3.682, 7.938], [3.609, 10.157, 5.116], [5.532, 5.578, 1.479], [2.965, 1.421, 3.174], [6.145, 7.273, 9.431], [1.775, 7.272, 8.959], [2.356, 7.04, 3.87], [5.894, 0.605, 2.563], [6.937, 9.935, 5.241], [9.581, 0.301, 9.274], [5.93, 5.638, 6.905], [10.241, 8.456, 4.254], [3.551, 5.296, 9.687], [7.885, 7.467, 4.74], [3.571, 6.816, 7.002], [10.214, 3.43, 9.438], [4.235, 5.491, 4.84], [1.804, 10.094, 7.532], [9.765, 7.699, 10.49], [5.758, 2.969, 7.669], [9.461, 0.027, 5.611], [7.683, 1.245, 6.924], [7.756, 0.225, 0.873], [6.988, 3.246, 2.161], [10.358, 5.364, 0.627], [9.628, 0.218, 2.958], [4.761, 2.706, 5.153], [0.257, 3.357, 4.089], [6.689, 8.583, 2.139], [7.292, 1.658, 9.416], [6.682, 4.289, 10.186], [9.87, 5.806, 4.785], [3.813, 1.411, 7.238], [10.175, 3.826, 6.577], [7.335, 9.625, 9.162], [1.706, 3.655, 0.74], [4.907, 9.307, 7.963]], "Sc": [[8.433, 1.745, 2.389], [10.37, 10.307, 7.596], [1.452, 2.817, 2.658], [3.471, 4.949, 1.121], [5.182, 2.286, 3.188], [5.478, 7.598, 0.907], [6.909, 5.435, 8.605]], "Si": [[2.41, 7.794, 2.433], [6.853, 8.352, 5.581], [7.887, 0.658, 5.435], [9.751, 4.295, 8.097], [8.065, 0.296, 9.83], [10.257, 10.077, 4.206], [7.214, 2.378, 7.986], [6.326, 10.034, 1.516], [6.102, 4.094, 1.087], [2.721, 5.523, 4.304], [9.297, 7.136, 4.071], [4.446, 2.868, 6.708], [6.307, 8.605, 8.503], [0.153, 4.49, 5.211], [4.846, 6.402, 6.033], [0.114, 3.768, 0.373], [10.191, 6.86, 1.248], [2.664, 10.542, 3.815]], "Ta": [[2.671, 5.578, 8.141], [3.538, 10.21, 6.993], [10.51, 7.103, 8.839]]}}, "run_times": ["a learned potential's quench at 7 K/ps in LAMMPS, 4 melts to a run, 4 runs (400 to 401 atoms): 4,106 to 4,189 s each on 4 vCPUs (AMD EPYC).", "a learned potential's quench of 6 small cells in LAMMPS (82 atoms): 161 s on 4 vCPUs (Intel Xeon).", "r²SCAN relaxation, 6 runs (82 atoms): 61 to 133 s each on 16 vCPUs (Intel Xeon).", "r²SCAN single point, 6 runs (82 atoms): 11 to 18 s each on 16 vCPUs (Intel Xeon).", "HSE06 single point, 6 runs (82 atoms): 25 to 54 s each on 16 vCPUs (Intel Xeon)."]}